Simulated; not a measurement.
{"what": "One Ar atom of 75 eV hits Si(100)-(2×1), with one Cl on each dimer atom, along the normal, as an ion from a plasma would", "aimed_at": "a point 0.1 Å from the highest Si atom", "series": "Other records change one of the energy, the projectile, the angle, the aim and the surface.", "method": "Born–Oppenheimer dynamics on r²SCAN forces from plane-wave PAW DFT in VASP, at a cutoff of 400 eV, with the PAW files Si_GW, H_GW, Cl_h and Ar_GW, the Γ point, Gaussian smearing of 0.08 eV and no dipole correction. Our script moved the atoms by velocity Verlet, with a varying time step. The slab was relaxed in r²SCAN, to forces of 0.03 eV/Å, and starts at rest, with no thermal or zero-point motion. The Ar arrives as a neutral atom with 75 eV far from the surface, and stands for an ion that has been neutralised on its way in. The atoms at the slab's back are on weak springs, with friction and a mass of at least 16 daltons, so that they take up the shock as a deep solid would. Atoms over 6.1 Å to the side of the first contact have a weaker friction, which takes up what would have spread sideways, unless the projectile has touched them or they're off their sites. Spin-polarised states are tried as atoms come loose. They're also tried every 70 steps while a bond is broken. From 233 fs on, up to 32 more trials come every four steps while a recoil of B, C, N, O, S, Se, Mo or W that has been torn from its bonds has no moment, or has come back with a high spin (when a lower one is tried), and up to 20 of them every ten steps while a bond is broken and there's no spin. A torn recoil counts as loose. If a trial's state is lower, and the atom or group that gains the moment is loose, that gets the difference back as motion, having been pulled back by too high a state. Otherwise the difference is lost. Whatever comes clear of the slab is taken out of the cell, and its energy is corrected for the rest of its way by calculating it and the slab apart. The run ends 60 fs after the last atom had 1 eV or was on its way out, or at a limit of time or steps. It goes on for up to 510 fs after the hardest collision while a halogen, or a projectile heavier than He, is driven in and most of the energy is potential, since it may then rebound. If a bond has changed, an atom other than H is over 2 Å from its place, or the slab has gained or lost an atom, it's then relaxed with its back held, which is a sudden quench. Any fall to another spin state that VASP made by itself, between trials, counts in the total's error.", "surface": "The slab was cut from the bulk crystal, with 7 atomic layers and an H-capped back. The lowest 2 layers and their H are held. For this impact it was repeated sideways, to 2 times the area and thickened by 2.7 Å of its crystal. The cell is Si₁₄₄Cl₁₆H₃₂, over 236 Å², and 13.6 Å thick. Here only 64 atoms count as its back, and the rest are free.", "known_errors": "This is one trajectory, and no yield or mean. The first collision changes smoothly with the aim and the energy, but what leaves and what damage stays can change wholly with a shift of a few tenths of an Å, as a real surface's vibrations would bring. The surface is undamaged, where one under a plasma is soon disordered. The electrons stay in their ground state, so an ion's neutralisation energy and any heating of the electrons are left out. Along the part of its path that lies no more than 1 Å outside the slab, Lindhard and Scharff's formula puts the projectile's loss to them at 1.7 eV (2% of its energy), which is only a rough guide for so slow an atom. The usual cells' sizes and frictions were tested with the learned potential NEP89 and a ZBL repulsion, on 780 impacts of Ar at 25 to 75 eV on 13 surfaces, against cells of about 800 to 1,500 atoms, which for the amorphous ones were wider but no deeper. The projectile's fate was the same in 97%, and the energy that it kept differed by a mean 0.4% of the impact's. Where either cell lost an atom off its top, both lost as many in about 70%. The counts of broken bonds differed by 28% of their mean. This sort of impact hasn't been checked against measurements.", "depths": "Depths count down from the host's top, which is the highest atom of its own elements in the slab at rest, outside any loose molecule, and are negative above that. Bonds are judged by distance.", "first_atoms_near_the_line_of_flight_in_r²SCAN": [{"atom": "Cl", "depth_Å": -1.93, "off_the_line_by_Å": 0.75, "bonded_to": "1 Si", "its_shortest_bond_Å": 2.06, "Bader_charge_e": -0.73}, {"atom": "Si", "depth_Å": 0.0, "off_the_line_by_Å": 0.1, "bonded_to": "3 Si and 1 Cl", "its_shortest_bond_Å": 2.06, "Bader_charge_e": 0.68}, {"atom": "Si", "depth_Å": 1.21, "off_the_line_by_Å": 1.95, "bonded_to": "4 Si", "its_shortest_bond_Å": 2.35}, {"atom": "Si", "depth_Å": 4.02, "off_the_line_by_Å": 1.18, "bonded_to": "4 Si", "its_shortest_bond_Å": 2.33}], "outcome_in_r²SCAN": "The Ar is reflected, and keeps 1.41 eV (1.9% of its energy). Knocked off the top: Cl. Once relaxed, atoms of the slab that have moved by over 1 Å: 3 Si and 1 Cl (the deepest began 6.6 Å beneath the host's top), of which 1 took a like atom's place. The furthest move is 10.45 Å. Bonds between its remaining atoms that are broken: 9 Si–Si and 1 Si–Cl. New ones: 8 Si–Si and 2 Si–Cl (2.14 to 2.48 Å).", "the_trajectory_in_r²SCAN": {"fs": 527, "steps": 242, "the_projectile's_greatest_depth_Å": -0.34, "its_closest_approaches_Å": {"Cl": 1.35, "Si": 1.54}, "falls_to_a_lower_electronic_state": ["0.07 eV at 49 fs"], "what_came_clear": [{"what": "Cl", "through": "the top", "clear_after_fs": 227, "from_depths_Å": [-1.9], "kinetic_energy_far_away_eV": 0.93, "degrees_from_the_normal": 52, "cost_of_the_rest_of_its_way_when_taken_out_eV": 0.49}, {"what": "Ar", "through": "the top", "clear_after_fs": 401, "kinetic_energy_far_away_eV": 1.41, "degrees_from_the_normal": 40, "turned_by_degrees": 140, "cost_of_the_rest_of_its_way_when_taken_out_eV": 0.01}], "greatest_kinetic_energy_of_one_of_the_slab's_atoms_eV": {"Si": {"in_the_trajectory": 14.9, "from_a_head-on_collision_of_two_free_atoms": 72.72}, "Cl": {"in_the_trajectory": 37.91, "from_a_head-on_collision_of_two_free_atoms": 74.73}}, "where_the_energy_is_at_the_end_eV": {"the_motion_of_all_that_left": 2.34, "the_motion_of_all_that_stayed": 12.44, "potential_energy": 25.68, "taken_up_by_friction": 34.07, "lost_in_changes_of_electronic_state": 0.07, "lost_by_the_total's_error": 0.4}, "some_steps": {"columns": ["fs", "the projectile's depth, Å", "its kinetic energy, eV", "its nearest atom, Å", "the slab's kinetic energy, eV", "the potential energy, eV"], "rows": [[0.7, -5.51, 75.01, "Cl 3.65", 0.0, -0.01], [4.1, -4.86, 74.93, "Cl 3.02", 0.0, 0.08], [7.5, -4.21, 73.9, "Cl 2.40", 0.01, 1.11], [11.0, -3.56, 67.54, "Cl 1.81", 0.22, 7.24], [14.8, -2.92, 47.07, "Cl 1.38", 4.36, 23.74], [15.7, -2.8, 41.59, "Cl 1.35", 7.45, 26.17], [19.6, -2.34, 31.64, "Cl 1.58", 26.94, 16.44], [24.5, -1.88, 30.91, "Si 2.18", 38.28, 5.82], [63.1, -0.39, 2.59, "Si 2.35", 49.45, 22.76], [176.0, -1.65, 1.51, "Cl 3.95", 14.98, 47.53], [296.0, -3.57, 1.34, "Cl 3.00", 14.81, 36.84], [392.0, -5.49, 1.42, "Cl 4.02", 16.85, 28.3], [434.0, null, null, null, 15.17, 27.69], [518.0, null, null, null, 13.18, 25.36]]}}, "the_hardest_collision": {"about": "The step with the greatest force on the projectile, before anything had left. Its potential energy counts from the slab at rest and the projectile far away, and is a single point in each method on r²SCAN's structures. ", "fs": 15.7, "depth_Å": -2.8, "nearest_atom": "Cl", "distance_Å": 1.35, "r²SCAN_force_eV_per_Å": 70.2, "the_projectile's_kinetic_energy_eV": 41.59, "potential_energy_eV": {"r²SCAN": 26.18, "r²SCAN+rVV10": 26.0, "PBEsol": 24.89, "RPBE": 26.22}, "the_methods'_spread": "1.33 eV, which is 2% of the impact's energy"}, "afterwards": {"about": "The slab was relaxed in r²SCAN to forces of 0.04 eV/Å, which can leave a few tenths of an eV of strain. The lasting energy is that of this slab, and of each atom or group that was taken out, relaxed and at rest, over the untouched slab's and the free projectile's. The other methods' are single points on r²SCAN's structures. One k-point couples the damage to its periodic images, so each method's value includes +0.55 eV, by which a shifted 2×2 mesh changes r²SCAN's on the same structures.", "lasting_energy_eV (negative is downhill)": {"r²SCAN": 11.13, "r²SCAN+rVV10": 11.12, "PBEsol": 10.19, "RPBE": 10.61}, "methods_on_its_sign": "they agree", "starting_places_with_no_like_atom_within_1_Å": "2 Si and 2 Cl", "net_moment_before_and_after_μB": [0.0, 1.0], "the_furthest_moves_of_over_1_Å": ["Cl from -0.59 0.46 1.93 to -7.49 5.99 -3.64", "Si from -4.67 4.54 -4.02 to -4.07 6.48 -5.89", "Si from 4.81 -4.94 -5.29 to 6.59 -6.15 -4.17", "Si from 6.19 -3.60 -6.65 to 4.67 -3.96 -6.33"]}, "starting_structure": {"about": "36 atoms at and beneath the first contact, relaxed in r²SCAN. All places are in Cartesian Å, with x and y from the aim, and z from the host's top. The line of flight crosses x = y = 0 at z = 0.00.", "cell": [[10.872, 10.872, 0.0], [-10.872, 10.872, 0.0], [0.0, 0.0, 27.6]], "r²SCAN_gap_on_these_k-points_eV": 1.22, "atoms": ["Cl 2.11 -2.23 1.94", "Cl -3.33 3.20 1.94", "Cl 4.82 0.48 1.94", "Cl -0.61 -4.95 1.94", "Cl -0.59 0.46 1.93", "Cl 2.13 3.18 1.93", "Cl -3.31 -2.25 1.93", "Si 1.62 -1.74 0.00", "Si 4.33 0.97 0.00", "Si -1.10 -4.46 0.00", "Si -3.82 3.69 0.00", "Si -0.09 -0.03 0.00", "Si 2.62 2.68 0.00", "Si -2.81 -2.75 0.00", "Si 3.41 -0.82 -1.21", "Si 0.69 -3.54 -1.21", "Si -2.02 4.61 -1.21", "Si -4.74 1.90 -1.21", "Si 0.83 1.76 -1.21", "Si -1.89 -0.96 -1.21", "Si 3.55 4.48 -1.21", "Si -4.61 -3.67 -1.21", "Si -0.60 3.19 -2.45", "Si -3.32 0.47 -2.45", "Si 4.84 -2.25 -2.45", "Si 2.12 -4.96 -2.45", "Si 2.12 0.47 -2.69", "Si -0.59 -2.25 -2.69", "Si -1.96 1.83 -3.84", "Si 0.76 4.54 -3.84", "Si -4.67 -0.89 -3.84", "Si 0.77 -0.89 -4.02", "Si 3.48 1.82 -4.02", "Si -1.95 -3.61 -4.02", "Si -0.62 0.49 -5.29", "Si 2.15 -2.28 -5.29"]}, "run_times": ["r²SCAN relaxation in VASP (192 atoms): 1,309 s on 32 vCPUs (AMD EPYC).", "single points of a free atom or molecule in VASP, in several spin states (r²SCAN), 2 runs (1 atoms): 28 to 32 s each on 16 vCPUs (AMD EPYC).", "a leg of a r²SCAN trajectory in VASP, 12 runs (193 atoms): 1,462 to 20,900 s each on 32 vCPUs (AMD EPYC, Intel Xeon).", "single points in VASP (r²SCAN, r²SCAN+rVV10, PBEsol, RPBE), 3 runs (191 to 193 atoms): 635 to 943 s each on 32 vCPUs (AMD EPYC).", "single points of a free atom or molecule in VASP, in several spin states (r²SCAN, r²SCAN+rVV10, PBEsol, RPBE), 2 runs (1 atoms): 54 to 68 s each on 16 vCPUs (AMD EPYC).", "r²SCAN relaxation in VASP, after an impact (191 atoms): 10,231 s on 32 vCPUs (Intel Xeon).", "single point in VASP (r²SCAN), 2 runs (191 to 192 atoms): 911 to 1,419 s each on 32 vCPUs (AMD EPYC, Intel Xeon).", "r²SCAN single point in VASP, with Bader's charges by critic2 (192 atoms): 836 s on 32 vCPUs (Intel Xeon)."]}